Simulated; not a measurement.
{"formula": "Ga2Po5", "space_group": "I4/m", "property": "band gap", "method": {"name": "HSE06, without phonons or spin–orbit coupling, but for the values that name the coupling", "program": "dft", "known_error": "We have no test against measurement on compounds of Po or At, and in our tests on 56 of Tl, Pb or Bi, HSE06 without spin–orbit coupling missed the measured gap by 0.5 eV on average, and was usually too wide."}, "notes": ["HSE06's band edges were sought on its k-mesh, at points where the ground state's bands lie at or near their edges, and where its own levels pointed to a narrower gap. So a place that symmetry doesn't fix is usually taken from those bands, and is only rough.", "The change that spin–orbit coupling makes to the gap is from HSE06 made self-consistent with it.", "The gap with the coupling is the one to compare with measurement.", "In our tests on 16 gaps under 4 eV, HSE06 with the coupling was 0.2 eV narrower than measured on average, and it can be 1 eV narrower in an ionic crystal.", "Coordinates of k are in the reciprocal axes of the conventional cell.", "The remaining notes are on the crystal's structure and ground state.", "Nearly all the compounds of Po from which the hull is built are copies of like elements' compounds, so a missing competing phase is likelier than usual.", "The ground state's two gaps alone don't show whether spin–orbit coupling has inverted the bands."], "caution": "Some of these results are doubtful; see the notes after them.", "structure": {"cell": {"a": 8.229, "c": 7.032}, "sites": [["Ga", "4d", 0, 0.5, 0.25], ["Po", "2a", 0, 0, 0], ["Po", "8h", 0.1958, 0.3343, 0]], "relaxed_in": "r²SCAN+rVV10", "starting_structure": "a guess, made by putting other elements into another crystal's structure, with its cell estimated from like compounds, by learned potentials and a fit to DFT's volumes"}, "values": {"band_gap_eV": 1.01, "gap_type": "direct", "valence_top_at": "near k = (0.5, 0.5, 0.26)", "conduction_bottom_at": "near k = (0.5, 0.5, 0.26)", "least_direct_gap_eV": 1.01, "band_gap_with_spin_orbit_eV": 0.52, "gap_type_with_spin_orbit": "indirect", "least_direct_gap_with_spin_orbit_eV": 0.62}, "ground_state": {"method": "r²SCAN+rVV10", "program": "dft", "energy_above_hull_meV_per_atom": 0, "band_gap_eV": 0.77, "band_gap_with_spin_orbit_eV": 0.37, "magnetic_order": "none"}, "notes_on_the_results": {"notes": ["The valence bands are as high at a point near k = (0.36, 0.23, 0.14), to within 0.01 eV.", "In so narrow a gap the coupling may have inverted the bands, which this calculation doesn't check."]}, "run_times": {"this_property": ["HSE06 single point with band energies, 2 runs (7 atoms): 28 s (4×4×4 k-mesh, bands at 5 k-points) and 32 s (45 k-points, bands at 8 k-points) on 16 vCPUs.", "HSE06+SOC single point with band energies (7 atoms, 45 k-points, bands at 4 k-points): 6.7 min on 32 vCPUs (Intel Xeon).", "Together these used 3.8 vCPU-hours."]}}